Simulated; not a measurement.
{"material": "I4/mmm Ca₄P₂O(001) on F-43m InSb(110)", "family": "junctions of semiconductors and insulators", "design": {"substrate": "InSb", "film": "Ca4P2O", "fit": 1}, "method": "One abrupt interface between two stoichiometric slabs in vacuum, at 0 K, with the film strained to the substrate. Indices are on the axes of each space group's standard setting. Each crystal was relaxed beforehand in r²SCAN+rVV10 in VASP. The learned potential PET-MAD ranked its faces and endings, and with D3 chose the arrangement, and but for magnetic metals and some other magnets set the film's thinning and inner displacements and each slab's far face, which DFT holds as they are. r²SCAN+rVV10 in our DFT code (PAW, 480 eV, dipole correction) relaxed up to 6 Å on each side of the interface, and the same atoms of each slab alone, for up to three pairs of endings. The values are those of the pair with the highest work of separation less the cost of its two cuts, which is the potential's. Band edges are those of the unstrained bulk crystals in HSE06, plus any spin–orbit shift, lined up by the atoms' potentials in each slab's middle, and followed to the interface along any field there. The spin–orbit shifts of InSb are HSE06's own, on that build. They're how far the whole zone's edges move, against the mean potential, when the coupling is turned on.", "check_against_measurements": {"summary": "The valence offsets were compared with published measurements on 103 pairs, whatever face was measured, and the conduction offsets on 40, many of them derived from measured gaps. They were 0.91 and 0.93 eV off (root mean square). Half of the valence offsets were within 0.38 eV, but 19 missed by over 1 eV, and the worst by 3.9 eV. Sorted afterwards, those with a face that is said to be made neutral by a partly filled plane, or with a warning of a field, did no better than predicting no change, and those with a gap of over 6 eV were about 1.2 eV off. The work and the dipole are unchecked. About a fifth of the library was added after this comparison: most of its magnets, ordered alloys and semimetals, every crystal of over 24 atoms, and those with Pr, Nd or a noble gas.", "properties": {"valence offset": {"bar": "missed, with a mean error in a change of 0.92 eV, against a bar of 0.35 and 1.76 for predicting no change", "least_change_taken_as_resolved": "0.95 eV"}, "conduction offset": {"bar": "missed, with a mean error in a change of 0.70 eV, against a bar of 0.35 and 1.42 for predicting no change", "least_change_taken_as_resolved": "0.95 eV"}}}, "known_limit": "Our DFT code often warns that a k-mesh, which is shifted off Γ, lacks the crystal's symmetry. For 107 bulk crystals with that warning, the HSE06 gaps were within 0.1 eV of VASP's. Its effect on the slabs is untested.", "warnings": ["Nothing tests how far the two crystals would react in time, or whether this interface could be grown. Other faces, endings or oxygen contents can give very different values."], "caution": "Some of these results are doubtful; see the notes after them.", "substrate": {"formula": "InSb", "space_group": "F-43m", "lattice_lengths_A": [6.528, 6.528, 6.528], "face": "(110)", "cells_in_the_ending": 1, "outer_planes_before_relaxing": "InSb, InSb at 2.3 Å", "on_the_relaxed_bare_face": "each element's outermost atom lies at a depth of 0.0 Å for Sb and 0.8 Å for In", "hse06_gap_eV": 0.06, "r2scan_rvv10_gap_without_spin_orbit_coupling_eV": 0.09, "spin_orbit_coupling_included": true, "bare_ionisation_energy_eV": 4.57, "bare_electron_affinity_eV": 4.51}, "film": {"formula": "Ca4P2O", "space_group": "I4/mmm", "lattice_lengths_A": [4.483, 4.483, 15.008], "face": "(001)", "cells_in_the_ending": 1, "outer_planes_before_relaxing": "Ca, P at 0.6 Å, Ca₂O at 2.6 Å", "on_the_relaxed_bare_face": "each element's outermost atom lies at a depth of 0.0 Å for Ca, 0.4 Å for P and 2.4 Å for O", "note": "The lattice lengths are the unstrained crystal's, and the bare levels the strained film's.", "hse06_gap_eV": 2.04, "r2scan_rvv10_gap_without_spin_orbit_coupling_eV": 1.58, "spin_orbit_coupling_included": false, "bare_ionisation_energy_eV": 3.99, "bare_electron_affinity_eV": 1.96}, "fit": "3 cells of Ca₄P₂O(001) on 2 of InSb(110), with [010] along [1-10], in 60.3 Å² and 103 atoms; the film is strained by +3.0% and −2.9% in the plane and +0.2% along its normal", "values": {"valence_offset_eV": -0.71, "conduction_offset_eV": 1.26, "work_of_separation_J_per_m2": 0.62, "shortest_distance_across_A": 2.65, "interface_dipole_eV": -1.29, "alignment": "straddling (type I), with the lower conduction edge in InSb and the higher valence edge in InSb"}, "standard_errors": {}, "definitions": {"valence_offset_eV": "The film's valence edge less the substrate's.", "conduction_offset_eV": "The film's conduction edge less the substrate's.", "work_of_separation_J_per_m2": "The energy to part the interface into two relaxed slabs, with the film still strained.", "shortest_distance_across_A": "The shortest distance between an atom of the substrate and one of the film.", "interface_dipole_eV": "How far joining raises the film's levels against the substrate's, from where a common vacuum level puts them."}, "search": ["the learned potential PET-MAD, with D3's dispersion, relaxed 32 placings, and has a work of separation of 0.69 J/m² for this one", "InSb ends, before relaxing and in one cell of its face, in InSb, InSb at 2.3 Å", "Ca₄P₂O ends, before relaxing and in one cell of its face, in Ca, P at 0.6 Å, Ca₂O at 2.6 Å"], "other_endings": [], "bonding": "shortest distance across 2.65 Å (P–In, the film's atom first); contacts within 1.17 times their covalent radii and 0.7 Å of both atoms' shortest: P–In 1.7 per nm² at 2.65 Å, Ca–Sb 5.0 per nm² at 2.98–3.34 Å", "structure": {"cell_A": [[4.616, 0.0, 0.0], [0.0, 13.055, 0.0], [0.0, 0.0, 57.6]], "symbols": "In Sb In Sb In Sb In Sb In Sb In Sb In Sb In Sb In Sb In Sb In Sb In Sb In Sb In Sb In Sb In Sb In Sb In Sb In Sb In Sb Ca P Ca Ca O P Ca Ca P Ca Ca O P Ca Ca P Ca Ca O P Ca Ca P Ca Ca O P Ca Ca P Ca Ca O P Ca Ca P Ca Ca O P Ca Ca P Ca Ca O P Ca Ca P Ca Ca O P Ca Ca P Ca Ca O P Ca", "substrate_atoms": 40, "positions_from_the_learned_potential_A": [[2.3, 3.73, 7.73], [0.0, 5.1, 6.91], [0.01, 13.0, 9.41], [2.31, 1.58, 9.5], [2.31, 3.26, 11.78], [0.0, 4.9, 11.78], [0.0, 0.0, 14.09], [2.31, 1.63, 14.09], [2.31, 3.26, 16.39], [0.0, 4.9, 16.39], [0.0, 0.0, 18.7], [2.31, 1.63, 18.7], [2.31, 3.26, 21.01], [0.0, 4.9, 21.01], [0.0, 0.0, 23.32], [2.31, 1.63, 23.32], [2.3, 3.26, 25.55], [4.61, 4.88, 25.6], [0.0, 0.2, 28.25], [2.31, 1.68, 27.78], [2.3, 10.26, 7.73], [0.0, 11.63, 6.91], [0.01, 6.47, 9.41], [2.31, 8.11, 9.5], [2.31, 9.79, 11.78], [0.0, 11.42, 11.78], [0.0, 6.53, 14.09], [2.31, 8.16, 14.09], [2.31, 9.79, 16.39], [0.0, 11.42, 16.39], [0.0, 6.53, 18.7], [2.31, 8.16, 18.7], [2.31, 9.79, 21.01], [0.0, 11.42, 21.01], [0.0, 6.53, 23.32], [2.31, 8.16, 23.32], [2.3, 9.93, 25.52], [4.61, 11.53, 25.8], [0.0, 6.9, 27.52], [2.31, 8.43, 27.99], [2.33, 11.0, 50.69], [0.01, 8.82, 50.24], [0.02, 11.0, 48.19], [2.33, 8.82, 48.16], [2.33, 11.0, 48.23], [0.02, 8.82, 46.12], [2.33, 6.65, 45.56], [0.02, 8.82, 43.25], [2.33, 11.0, 42.7], [2.33, 8.82, 40.65], [0.02, 11.0, 40.65], [0.02, 8.82, 40.65], [2.33, 11.0, 38.6], [0.02, 8.82, 38.04], [2.33, 11.0, 35.73], [0.02, 8.82, 35.18], [0.02, 10.97, 33.13], [2.33, 8.83, 33.21], [2.33, 11.0, 33.21], [0.01, 8.81, 31.2], [2.33, 6.7, 30.62], [2.33, 6.65, 50.69], [0.01, 4.47, 50.24], [0.02, 6.64, 48.19], [2.33, 4.47, 48.16], [2.33, 6.64, 48.23], [0.02, 4.47, 46.12], [2.33, 2.29, 45.56], [0.02, 4.47, 43.25], [2.33, 6.65, 42.7], [2.33, 4.47, 40.65], [0.02, 6.65, 40.65], [0.02, 4.47, 40.65], [2.33, 6.65, 38.6], [0.02, 4.47, 38.04], [2.33, 6.65, 35.73], [0.02, 4.47, 35.18], [0.02, 6.67, 33.15], [2.32, 4.49, 33.21], [2.33, 6.65, 33.2], [0.02, 4.54, 31.11], [2.34, 2.66, 30.58], [2.33, 2.3, 50.69], [0.01, 0.12, 50.24], [0.02, 2.29, 48.19], [2.33, 0.12, 48.16], [2.33, 2.29, 48.23], [0.02, 0.12, 46.12], [2.33, 11.0, 45.56], [0.02, 0.12, 43.25], [2.33, 2.29, 42.7], [2.33, 0.12, 40.65], [0.02, 2.29, 40.65], [0.02, 0.12, 40.65], [2.33, 2.3, 38.6], [0.02, 0.12, 38.04], [2.33, 2.29, 35.73], [0.02, 0.12, 35.18], [0.02, 2.29, 33.1], [2.32, 0.09, 32.93], [2.33, 2.29, 33.02], [0.01, 13.0, 30.93], [2.34, 10.69, 30.44]], "relaxed_positions_A": [[2.3, 3.73, 7.73], [0.0, 5.1, 6.91], [0.01, 13.0, 9.41], [2.31, 1.58, 9.5], [2.31, 3.26, 11.78], [0.0, 4.9, 11.78], [0.0, 0.0, 14.09], [2.31, 1.63, 14.09], [2.31, 3.26, 16.39], [0.0, 4.9, 16.39], [0.0, 0.0, 18.7], [2.31, 1.63, 18.7], [2.31, 3.26, 21.01], [0.0, 4.9, 21.01], [0.0, 0.0, 23.32], [2.31, 1.63, 23.32], [2.31, 3.27, 25.56], [4.62, 4.87, 25.6], [0.0, 0.2, 28.3], [2.31, 1.68, 27.79], [2.3, 10.26, 7.73], [0.0, 11.63, 6.91], [0.01, 6.47, 9.41], [2.31, 8.11, 9.5], [2.31, 9.79, 11.78], [0.0, 11.42, 11.78], [0.0, 6.53, 14.09], [2.31, 8.16, 14.09], [2.31, 9.79, 16.39], [0.0, 11.42, 16.39], [0.0, 6.53, 18.7], [2.31, 8.16, 18.7], [2.31, 9.79, 21.01], [0.0, 11.42, 21.01], [0.0, 6.53, 23.32], [2.31, 8.16, 23.32], [2.31, 9.92, 25.53], [4.62, 11.54, 25.81], [0.01, 6.97, 27.42], [2.31, 8.44, 28.0], [2.33, 11.0, 50.7], [0.01, 8.82, 50.26], [0.01, 11.0, 48.21], [2.32, 8.82, 48.18], [2.32, 11.0, 48.24], [0.02, 8.82, 46.13], [2.33, 6.65, 45.57], [0.02, 8.82, 43.27], [2.33, 11.0, 42.71], [2.33, 8.82, 40.66], [0.02, 11.0, 40.66], [0.02, 8.82, 40.66], [2.33, 11.0, 38.61], [0.02, 8.82, 38.05], [2.33, 11.0, 35.75], [0.02, 8.82, 35.19], [0.02, 10.96, 33.15], [2.32, 8.83, 33.23], [2.32, 11.0, 33.21], [0.02, 8.8, 31.22], [2.32, 6.69, 30.68], [2.33, 6.65, 50.7], [0.01, 4.47, 50.26], [0.01, 6.65, 48.21], [2.32, 4.47, 48.18], [2.32, 6.65, 48.24], [0.02, 4.47, 46.13], [2.33, 2.3, 45.57], [0.02, 4.47, 43.27], [2.33, 6.65, 42.71], [2.33, 4.47, 40.66], [0.02, 6.65, 40.66], [0.02, 4.47, 40.66], [2.33, 6.65, 38.61], [0.02, 4.47, 38.05], [2.33, 6.65, 35.75], [0.02, 4.47, 35.19], [0.02, 6.68, 33.18], [2.32, 4.49, 33.24], [2.33, 6.65, 33.2], [0.02, 4.56, 31.12], [2.33, 2.69, 30.59], [2.33, 2.3, 50.7], [0.01, 0.12, 50.26], [0.01, 2.3, 48.21], [2.32, 0.12, 48.18], [2.32, 2.3, 48.24], [0.02, 0.12, 46.13], [2.33, 11.0, 45.57], [0.02, 0.12, 43.27], [2.33, 2.3, 42.71], [2.33, 0.12, 40.66], [0.02, 2.3, 40.66], [0.02, 0.12, 40.66], [2.33, 2.3, 38.61], [0.02, 0.12, 38.05], [2.33, 2.3, 35.75], [0.02, 0.12, 35.19], [0.02, 2.3, 33.11], [2.32, 0.1, 32.95], [2.33, 2.3, 33.02], [0.01, 12.99, 30.94], [2.33, 10.68, 30.47]], "largest_force_eV_per_A": 0.055}, "notes_on_the_results": {"warnings": ["Spin–orbit coupling may close or invert InSb's gap, so its edges may be out by a few tenths of an eV.", "The comparison with measurements had no search of the whole zone, and took every spin–orbit shift from r²SCAN, so it doesn't test how the edges of InSb are found here."]}, "run_times": ["structure search with the learned potential PET-MAD and D3 (103 atoms): 147 s on 16 vCPUs (AMD EPYC).", "r²SCAN+rVV10 potentials and edges of a bulk crystal in our DFT code, 2 runs (2 to 7 atoms): 5 s each on 16 vCPUs (AMD EPYC).", "HSE06 band edges of a bulk crystal in our DFT code, 2 runs (2 to 7 atoms): 6 s each on 16 vCPUs (AMD EPYC).", "r²SCAN+rVV10 relaxation of a slab in our DFT code, 3 runs (40 to 103 atoms): 43 to 264 s each on 16 vCPUs (AMD EPYC, Intel Xeon).", "r²SCAN+rVV10 single point of a slab in our DFT code, 3 runs (40 to 103 atoms): 30 to 164 s each on 16 vCPUs (AMD EPYC, Intel Xeon).", "HSE06 band edges of InSb, at listed points and over the zone, in our DFT code (2 atoms): 8 s on 16 vCPUs (AMD EPYC).", "HSE06 band edges of InSb over the zone, without and with spin–orbit coupling, each started from r²SCAN, in our DFT code (2 atoms): 74 s on 16 vCPUs (Intel Xeon).", "HSE06 band edges of Ca₄P₂O, at listed points and over the zone, in our DFT code (7 atoms): 11 s on 16 vCPUs (AMD EPYC)."]}